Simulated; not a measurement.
{"title": "Electromigration barriers: the Si antisite with a vacancy in CaSi", "crystal": {"formula": "CaSi", "structure": "CrB type", "space group": "Cmcm (63)", "r²SCAN conventional cell's edges in Å, and its angles": [4.544, 10.696, 3.901, 90.0, 90.0, 90.0]}, "method": "Plane-wave PAW DFT in our DFT code, in a periodic cell of 96 sites, at the perfect crystal's lattice at 0 K, with no spin–orbit coupling or zero-point energy. The learned potential PET-MAD proposed the starting structures, and gives none of the values. Structures and vibrations are r²SCAN's, without spin, with 0.25 eV of Gaussian smearing and k-points about 0.22 Å⁻¹ apart. Energies are single points on an interpolated mesh that is three times as fine, extrapolated from 0.15 eV of smearing to none, each with a search for lower electronic and magnetic states at 0.40 Å⁻¹. PBEsol and RPBE take those structures, scaled to their own volumes of the crystal. The smooth cutoff's middle is 360 eV in r²SCAN and 360 eV in the others. Each energy is corrected to zero pressure, by r²SCAN's stress and bulk modulus. The vibrations of form 2, the saddle of hop 3, the saddle of hop 4, the saddle of hop 8, the saddle of hop 9 and the saddle of hop 11 were run separately, in 50 minutes on an H100, and aren't among its listed runs.", "lab_check": "This method missed its lab check. The main method differed from the measured values of 12 energies of vacancies' formation and migration by 12% on average; 5 elements' activation energies of self-diffusion by 3% on average; 5 elements' diffusion coefficients at high temperatures by a factor of 6.9 on average (all too low); 7 tracers' activation energies in compounds by 27% on average (5 too high); and 4 tracers' diffusion coefficients in compounds by a factor of 110 on average (all too low). Those are in Al, Co, Cu, Mo, MoSi2, Ni2Si, Ni3Al, NiAl, TiAl and W, and we found no firm value for Ru, Rh or Ir. Only the compounds' tracers were outside our limits. Compounds were taken as exactly stoichiometric, though a slight excess of one element can move their energies by more than these misses.", "our_tests": "In r²SCAN, in five or six crystals of high symmetry, cells of over twice the size moved 24 single defects' formation energies by 2% on average (0.13 eV at most), and 10 vacancies' barriers by 2% (0.08 eV). One of those cells' 9 searches for an interstitial missed its lowest form, by 0.2 eV. Denser k-points moved such energies by under 1% on average, and prefactors by up to threefold. A second search, on another potential, repeated 20 of 20 defects' barriers, and VASP's single points differed on 13 by under 1% on average (0.04 eV at most). A search can still miss a lower form or route. ", "about": "As this defect travels it carries 2 Ca atoms the other way and 1 Si atom with it. A migration barrier is the highest saddle of the lowest route found on which the defect advances without end, over the lowest form that has the same atoms, which needn't lie on that route. How much it carries depends on its number too, so the activation energy adds its formation energy, with atoms taken from or given to the bulk. That is an effective energy at 300 °C, with the chemical potentials that the bulk's single defects set at the exact composition. Rates are from classical harmonic transition-state theory, with the forms in equilibrium with each other, and are poor for barriers under about 0.15 eV. All methods use r²SCAN's vibrations of all the free atoms, in which any mode under 1.0 THz counts as that, but for a saddle's unstable one. Diffusion is that of a walk on the listed hops. A hop with no prefactor of its own takes that of r²SCAN's limiting one, and a form with no vibrations of its own takes the entropy of r²SCAN's lowest. The walk's count of parallel paths can be threefold off. The temperatures stand for a working chip, an accelerated test and the hottest step in making its wiring, at zero pressure. The current's force isn't calculated here. Lengths are in Å, volumes in Å³, charges in e and moments in μB. Bader charges are rough, and are left out where the program found their basins unstable.", "search": {"about": "The potential tried hops of near atoms of either element into an empty site, and of two in a chain where one alone fell back. The defect had to stay within about 5 Å across, with at most three further misplaced atoms or empty sites. It sought no saddle over 7 eV. r²SCAN screened the likely hops by single points, and refined the lowest routes by climbing-image elastic bands.", "on the potential": {"forms": 77, "elastic bands": 550}, "in r²SCAN": {"single points": 44, "relaxations": 14, "elastic bands": 15}}, "effective formation energy of its lowest form, eV": {"r²SCAN": 3.58, "PBEsol": 3.36, "RPBE": 3.05, "spread": "0.53 eV, or 16% of their mean size"}, "binding energy of form 1 against its parts far apart (Ca vacancy and Si on Ca's site), in eV, positive if bound": {"r²SCAN": 0.14, "PBEsol": 0.14, "RPBE": 0.16}, "supercell": [[-9.0873, -10.6957, 0.0], [9.0873, -10.6957, 0.0], [-9.0873, 0.0, 11.703]], "perfect crystal, in r²SCAN": {"Si": {"mean Bader charge": -1.33, "mean Bader volume": 32.3}, "Ca": {"mean Bader charge": 1.33, "mean Bader volume": 15.1}}, "forms, with energies over each method's lowest": [{"form": 1, "energy, eV": {"r²SCAN": 0.0, "PBEsol": 0.0, "RPBE": 0.0}, "in r²SCAN": {"parts": [{"part": "Ca vacancy", "neighbours": {"Si": "2 at 3.11, 4 at 3.24, 1 at 3.30", "Ca": "1 at 3.22, 1 at 3.38, 2 at 3.67, 2 at 3.73"}, "neighbours in the perfect cell": {"Si": "4 at 3.09, 1 at 3.13, 2 at 3.17", "Ca": "2 at 3.54, 4 at 3.83"}, "neighbours' mean Bader charges": {"Si": -1.14, "Ca": 1.36}}, {"part": "Si on Ca's site", "neighbours": {"Si": "3 at 2.50"}, "Bader charge": -0.5, "Bader volume": 29.1}], "the parts' distances from each other, from an antisite's lattice site": [3.9], "other atoms far off any site, with that distance": [["Si", 1.05]], "structure": {"elements, in order": "Si49Ca46", "positions": [[-11.3365, -10.1392, 10.7187], [-11.3583, -11.5654, 8.7665], [-6.8367, -9.9396, 6.8299], [-6.8238, -11.4075, 4.8785], [-6.8354, -9.9316, 10.7199], [-6.832, -11.3964, 8.7784], [-4.5109, -4.629, 6.801], [-4.5164, -6.0773, 4.8351], [-4.5036, -4.6321, 10.7417], [-4.5112, -6.0809, 8.7726], [-4.6145, -15.2895, 6.8466], [-4.5816, -16.7627, 4.9006], [-4.7409, -15.2487, 10.7267], [-4.8084, -16.7455, 8.7881], [-2.2734, -9.9798, 2.9066], [-2.2698, -11.5033, 1.0023], [-2.2697, -9.9749, 6.8267], [-2.2727, -11.4352, 4.8767], [-2.2707, -9.9751, 10.7247], [-2.2702, -11.4591, 8.779], [0.0105, -4.6044, 2.9005], [0.0686, -6.0574, 0.9642], [-9.1265, -15.3271, 6.8077], [-0.022, -6.0778, 4.8421], [-9.1213, -15.3248, 10.7407], [-9.1345, -16.7796, 8.7764], [-6.8154, -9.9494, 2.9211], [-6.8081, -11.4125, 0.9766], [-0.0001, -15.303, 2.9516], [-0.0299, -16.7719, 1.0002], [-8.9937, -4.617, 6.8419], [0.0468, -16.756, 4.8949], [-8.9616, -4.6072, 10.7201], [-8.895, -6.0285, 8.7811], [2.2768, -9.9396, 2.928], [2.2642, -11.3971, 0.9706], [2.3003, -9.9396, 6.8404], [2.2818, -11.4015, 4.881], [-15.8876, -9.9647, 10.7201], [-6.8019, -0.715, 8.7715], [-4.5476, -15.3034, 2.9603], [-4.5242, -16.7711, 1.0055], [-4.5332, -4.5703, 2.8964], [-4.7354, -6.1061, 0.975], [-2.2685, -20.6764, 2.9279], [6.8177, -11.4482, 0.9649], [-11.3601, -10.0701, 6.8508], [-11.3588, -11.4634, 4.8634], [-12.3839, -6.6047, 10.6989], [-11.359, -14.5912, 8.7747], [-6.7666, -6.8188, 6.8213], [-6.8331, -14.554, 4.8887], [-6.766, -6.8152, 10.7305], [-4.5423, -1.4745, 6.8211], [-4.5409, -9.213, 4.8521], [-13.6296, -12.1758, 10.7286], [-4.5369, -9.2211, 8.7716], [-4.5373, -12.1995, 6.848], [-4.4824, -19.8628, 4.9424], [-4.5445, -12.1666, 10.7164], [-13.4727, -9.0573, 8.8483], [-2.2812, -6.8237, 2.8472], [-2.2726, -14.5743, 1.0125], [-2.274, -6.8385, 6.8013], [-2.2702, -14.6794, 4.9943], [-11.3586, -17.5347, 10.7441], [-2.2859, -14.9949, 8.8228], [-9.0901, -12.1815, 2.9158], [-0.0542, -9.1717, 0.9182], [-9.089, -12.1688, 6.8214], [-0.003, -9.22, 4.8692], [-9.0762, -12.1805, 10.7271], [-0.0046, -9.2302, 8.776], [-6.8313, -6.8486, 2.9431], [2.3108, -3.8482, 0.9823], [0.0034, -12.173, 2.9389], [-0.002, -19.921, 0.9788], [-0.0015, -12.2032, 6.8395], [-9.1455, -9.1724, 4.9318], [-9.087, -1.5117, 10.7147], [-9.234, -9.0879, 8.7856], [2.2775, -6.8282, 2.9291], [2.2178, -14.5341, 1.0019], [-6.8714, -17.5273, 6.8121], [-6.7788, -3.8544, 4.8618], [-6.8545, -17.5444, 10.7321], [-6.7304, -3.8386, 8.7738], [-4.5451, -12.1709, 2.9347], [4.5492, -9.2136, 0.9821], [4.5496, -12.171, 2.9124], [-4.4672, -9.122, 0.8532], [-2.2706, -17.5155, 2.991], [-2.2919, -4.0508, 0.801], [-6.9113, -14.5262, 8.7575], [-2.2746, -3.8701, 4.8275]]}}}, {"form": 2, "energy, eV": {"r²SCAN": 0.16, "PBEsol": 0.14, "RPBE": 0.17}, "in r²SCAN": {"parts": ["Ca vacancy", "Si on Ca's site"], "the parts' distances from each other, from an antisite's lattice site": [5.76], "other atoms far off any site, with that distance": [["Si", 0.96]], "its vibrations' entropy over form 1's, with thermal expansion, in k": 0.2, "its share of these defects at 300 °C": 0.05}}, {"form": 3, "energy, eV": {"r²SCAN": 0.3, "PBEsol": 0.25, "RPBE": 0.29}, "in r²SCAN": {"parts": ["Ca vacancy", "Si on Ca's site"], "the parts' distances from each other, from an antisite's lattice site": [3.54], "other atoms far off any site, with that distance": [["Si", 1.06]]}}, {"form": 4, "energy, eV": {"r²SCAN": 0.31, "PBEsol": 0.24, "RPBE": 0.27}, "in r²SCAN": {"parts": ["Ca vacancy", "Si on Ca's site"], "the parts' distances from each other, from an antisite's lattice site": [3.83], "other atoms far off any site, with that distance": [["Si", 0.99]]}}, {"form": 5, "energy, eV": {"r²SCAN": 0.32, "PBEsol": 0.37, "RPBE": 0.37}, "in r²SCAN": {"parts": ["Ca vacancy", "Ca vacancy", {"part": "Si interstitial", "neighbours": {"Si": "2 at 2.39", "Ca": "2 at 2.94, 1 at 3.19"}}], "the parts' distances from each other": [3.9, 1.97, 1.98]}}, {"form": 6, "energy, eV": {"r²SCAN": 0.4, "PBEsol": 0.23, "RPBE": 0.32}, "in r²SCAN": {"parts": ["Ca vacancy", "Si on Ca's site"], "the parts' distances from each other, from an antisite's lattice site": [3.54], "other atoms far off any site, with that distance": [["Si", 0.96]]}}, {"form": 7, "energy, eV": {"r²SCAN": 0.43, "PBEsol": 0.36, "RPBE": 0.38}, "in r²SCAN": {"parts": ["Ca vacancy", "Si on Ca's site"], "the parts' distances from each other, from an antisite's lattice site": [3.83], "other atoms far off any site, with that distance": [["Si", 0.96]]}}, {"form": 8, "energy, eV": {"r²SCAN": 0.73, "PBEsol": 0.63, "RPBE": 0.69}, "in r²SCAN": {"parts": ["Ca vacancy", "Si on Ca's site"], "the parts' distances from each other, from an antisite's lattice site": [3.83], "other atoms far off any site, with that distance": [["Si", 1.27]]}}, {"form": 9, "energy, eV": {"r²SCAN": 0.74, "PBEsol": 0.67, "RPBE": 0.69}, "in r²SCAN": {"parts": ["Ca vacancy", "Si on Ca's site"], "the parts' distances from each other, from an antisite's lattice site": [3.83], "other atoms far off any site, with that distance": [["Si", 1.02]]}}], "hops, with energies likewise": [{"hop": 1, "from form": 6, "to form": 3, "moves": ["Si goes 1.35 Å"], "saddle, eV": {"r²SCAN": 0.49, "PBEsol": 0.32, "RPBE": 0.4}}, {"hop": 2, "from form": 1, "to form": 5, "moves": ["Si goes 2.24 Å"], "saddle, eV": {"r²SCAN": 0.52, "PBEsol": 0.47, "RPBE": 0.48}, "note": "To within 0.15 Å, its saddle is also that of this hop in another orientation, and they share its rate in the diffusion."}, {"hop": 3, "from form": 1, "to form": 3, "moves": ["Ca goes 2.91 Å along about ⟨012⟩, from Ca's site to Ca's site"], "saddle, eV": {"r²SCAN": 0.71, "PBEsol": 0.7, "RPBE": 0.66}, "r²SCAN Vineyard prefactor from form 1, THz": 1.8}, {"hop": 4, "from form": 8, "to form": 9, "moves": ["Si goes 1.29 Å along about ⟨102⟩"], "saddle, eV": {"r²SCAN": 0.77, "PBEsol": 0.73, "RPBE": 0.74}, "r²SCAN Vineyard prefactor from form 1, THz": 20.0}, {"hop": 5, "from form": 8, "to form": 8, "moves": ["Si goes 1.5 Å"], "saddle, eV": {"r²SCAN": 0.76, "PBEsol": 0.66, "RPBE": 0.72}}, {"hop": 6, "from form": 7, "to form": 8, "moves": ["Si goes 2.34 Å along about ⟨1-12⟩"], "saddle, eV": {"r²SCAN": 0.77, "PBEsol": 0.59, "RPBE": 0.7}}, {"hop": 7, "from form": 6, "to form": 6, "moves": ["Si goes 1.63 Å along about ⟨01-2⟩"], "saddle, eV": {"r²SCAN": 0.76, "PBEsol": 0.63, "RPBE": 0.73}, "r²SCAN Vineyard prefactor from form 1, THz": 23.0}, {"hop": 8, "from form": 4, "to form": 9, "moves": ["Si goes 1.46 Å along about ⟨2-11⟩"], "saddle, eV": {"r²SCAN": 0.84, "PBEsol": 0.61, "RPBE": 0.72}, "r²SCAN Vineyard prefactor from form 1, THz": 57.0}, {"hop": 9, "from form": 4, "to form": 8, "moves": ["Si goes 1.99 Å"], "saddle, eV": {"r²SCAN": 0.86, "PBEsol": 0.72, "RPBE": 0.77}, "r²SCAN Vineyard prefactor from form 1, THz": 26.0}, {"hop": 10, "from form": 1, "to form": 4, "moves": ["Ca goes 3.49 Å along about ⟨2-12⟩, from Ca's site to Ca's site"], "saddle, eV": {"r²SCAN": 0.9, "PBEsol": 0.87, "RPBE": 0.83}, "r²SCAN Vineyard prefactor from form 1, THz": 7.0}, {"hop": 11, "from form": 1, "to form": 7, "moves": ["Ca goes 3.49 Å along about ⟨21-2⟩, from Ca's site to Ca's site"], "saddle, eV": {"r²SCAN": 0.96, "PBEsol": 0.93, "RPBE": 0.89}, "r²SCAN Vineyard prefactor from form 1, THz": 5.9}], "directions": {"along a": {"the hops in one period of r²SCAN's route, each in some orientation and sense": [10, 9, 5, 9, 10, 3, 1, 7, 1, 3], "limiting hop": {"r²SCAN": 10, "PBEsol": 10, "RPBE": 10}, "migration barrier, eV": {"r²SCAN": 0.9, "PBEsol": 0.87, "RPBE": 0.83, "spread": "0.07 eV, or 8% of their mean size"}, "activation energy, with its formation, eV": {"r²SCAN": 4.48, "PBEsol": 4.24, "RPBE": 3.87, "spread": "0.60 eV, or 14% of their mean size"}, "r²SCAN migration volume": 3.0, "rates": {"r²SCAN unstable mode, i THz": 2.8, "r²SCAN Vineyard prefactor from form 1, in the fixed cell, THz": 7.0, "prefactor with thermal expansion, as used, THz": 12.0, "log10 of the passages over one such saddle each way, per second, over the number of defects in the lowest form": {"100 °C": {"r²SCAN": 0.9, "PBEsol": 1.3, "RPBE": 1.9, "spread": 1.0}, "300 °C": {"r²SCAN": 5.2, "PBEsol": 5.4, "RPBE": 5.8, "spread": 0.6}, "400 °C": {"r²SCAN": 6.4, "PBEsol": 6.5, "RPBE": 6.9, "spread": 0.5}}}, "log10 of the defect's own diffusion coefficient at 300 °C, in cm²/s": {"r²SCAN": -10.7, "PBEsol": -10.4, "RPBE": -10.1}, "limiting saddle, in r²SCAN": {"moving atoms": [{"element": "Ca", "off the straight line": 0.61, "neighbours": {"Si": "1 at 2.81, 1 at 2.91, 1 at 3.14, 1 at 3.26, 1 at 3.61", "Ca": "1 at 3.35, 1 at 3.59"}, "Bader charge": 1.4, "Bader volume": 17.3}], "structure": {"elements, in order": "Si49Ca46", "positions": [[-11.3904, -10.0981, 10.6303], [-11.4479, -11.5791, 8.7431], [-6.7837, -9.975, 6.82], [-6.8033, -11.4275, 4.8742], [-6.7769, -9.9705, 10.7117], [-6.7533, -11.4207, 8.767], [-4.5179, -4.6489, 6.7993], [-4.5223, -6.0974, 4.8441], [-4.496, -4.6448, 10.7445], [-4.5121, -6.0937, 8.7747], [-4.5605, -15.2968, 6.8419], [-4.5574, -16.7735, 4.9027], [-4.6923, -15.2788, 10.7128], [-4.6847, -16.8343, 8.7453], [-2.2716, -9.9629, 2.8676], [-2.2712, -11.4643, 0.9442], [-2.2565, -9.9743, 6.811], [-2.2658, -11.4189, 4.8408], [-2.2576, -9.9731, 10.7228], [-2.2485, -11.4492, 8.774], [0.0242, -4.6021, 2.9145], [0.0743, -6.0259, 0.9621], [-9.1023, -15.3121, 6.812], [-0.0069, -6.0753, 4.8507], [-9.1009, -15.3065, 10.7338], [-9.1099, -16.7699, 8.7747], [-6.8116, -9.9542, 2.9302], [-6.8081, -11.4151, 0.9934], [-0.0046, -15.338, 2.9638], [-0.0193, -16.7791, 0.9905], [-9.0191, -4.5388, 6.8244], [0.0312, -16.7806, 4.9445], [-8.9444, -4.4921, 10.7886], [-8.8087, -5.8254, 8.8269], [2.2669, -9.9468, 2.8915], [2.271, -11.4201, 0.9515], [2.2474, -9.9624, 6.8102], [2.2652, -11.4104, 4.844], [-15.9373, -9.9811, 10.734], [-6.8486, -0.7249, 8.7625], [-4.5271, -15.3174, 2.9546], [-4.5181, -16.7851, 0.9983], [-4.5316, -4.5831, 2.9081], [-4.7107, -6.1142, 0.9831], [-2.2746, -20.6734, 2.9305], [6.819, -11.4414, 0.9711], [-11.441, -10.1144, 6.829], [-11.3745, -11.4728, 4.8476], [-12.3374, -6.6058, 10.7485], [-11.3548, -14.5897, 8.7684], [-6.8098, -6.8544, 6.8729], [-6.8114, -14.556, 4.8929], [-6.7972, -6.8445, 10.7087], [-4.5879, -1.5125, 6.7906], [-4.5335, -9.2117, 4.8488], [-13.6535, -12.1948, 10.7316], [-4.5129, -9.2347, 8.7645], [-4.5078, -12.2006, 6.83], [-4.5191, -19.8751, 4.9233], [-4.5204, -12.174, 10.7156], [-13.7142, -9.2312, 8.8506], [-2.2687, -6.823, 2.8471], [-2.2581, -14.5709, 0.9977], [-2.2619, -6.8347, 6.8033], [-2.2639, -14.6546, 4.9702], [-11.344, -17.5311, 10.7375], [-2.2688, -14.766, 8.8764], [-9.0851, -12.1869, 2.928], [-0.0666, -9.1449, 0.8044], [-9.0836, -12.0884, 6.8826], [-0.0064, -9.2119, 4.8351], [-9.079, -12.087, 10.6367], [-0.0084, -9.2192, 8.7679], [-6.8287, -6.8538, 2.9506], [2.3381, -3.8441, 1.0034], [-0.0042, -12.1673, 2.8934], [-0.0063, -19.9165, 0.9911], [-0.0071, -12.1808, 6.8061], [-9.1221, -9.2135, 4.941], [-9.0854, -1.4796, 10.7368], [-10.9046, -7.5542, 8.1144], [2.2822, -6.8298, 2.9207], [2.2311, -14.5512, 0.9889], [-6.8475, -17.5315, 6.8065], [-6.7903, -3.8703, 4.8565], [-6.8243, -17.5385, 10.7211], [-6.6957, -3.8039, 8.7822], [-4.5278, -12.1733, 2.918], [4.5528, -9.2161, 0.9669], [4.5433, -12.1864, 2.899], [-4.4796, -9.1343, 0.8404], [-2.2683, -17.5304, 2.9898], [-2.2895, -4.0212, 0.8439], [-6.8506, -14.5422, 8.7479], [-2.2684, -3.8752, 4.8421]]}}}, "along b": {"the hops in one period of r²SCAN's route, each in some orientation and sense": [10, 9, 5, 9, 10, 3, 1, 7, 1, 3], "limiting hop": {"r²SCAN": 10, "PBEsol": 10, "RPBE": 10}, "energies and rates": "the same as along a", "log10 of the defect's own diffusion coefficient at 300 °C, in cm²/s": {"r²SCAN": -10.0, "PBEsol": -9.7, "RPBE": -9.4}}, "along c": {"the hops in one period of r²SCAN's route, each in some orientation and sense": [7, 1, 3, 2, 2, 3, 1, 7, 1, 3, 2, 2, 3, 1], "limiting hop": {"r²SCAN": 7, "PBEsol": 3, "RPBE": 7}, "migration barrier, eV": {"r²SCAN": 0.76, "PBEsol": 0.7, "RPBE": 0.73, "spread": "0.06 eV, or 9% of their mean size"}, "activation energy, with its formation, eV": {"r²SCAN": 4.34, "PBEsol": 4.06, "RPBE": 3.78, "spread": "0.56 eV, or 14% of their mean size"}, "r²SCAN migration volume": -3.4, "rates": {"r²SCAN unstable mode, i THz": 5.6, "r²SCAN Vineyard prefactor from form 1, in the fixed cell, THz": 23.0, "prefactor with thermal expansion, as used, THz": 12.0, "prefactor in a method with another limiting hop or lowest form, from r²SCAN's vibrations of those, with thermal expansion, as used, THz": {"PBEsol": 5.3}, "log10 of the passages over one such saddle each way, per second, over the number of defects in the lowest form": {"100 °C": {"r²SCAN": 2.8, "PBEsol": 3.3, "RPBE": 3.2, "spread": 0.5}, "300 °C": {"r²SCAN": 6.4, "PBEsol": 6.6, "RPBE": 6.6, "spread": 0.2}, "400 °C": {"r²SCAN": 7.4, "PBEsol": 7.5, "RPBE": 7.6, "spread": 0.2}}}, "log10 of the defect's own diffusion coefficient at 300 °C, in cm²/s": {"r²SCAN": -9.9, "PBEsol": -9.5, "RPBE": -9.5}, "limiting saddle, in r²SCAN": {"moving atoms": [{"element": "Si", "off the straight line": 0.0, "neighbours": {"Si": "4 at 2.60", "Ca": "2 at 3.08"}, "Bader charge": -0.25, "Bader volume": 28.4, "moment": 0.48}], "structure": {"elements, in order": "Si49Ca46", "positions": [[-11.3591, -10.0812, 10.7289], [-11.3591, -11.4883, 8.7568], [-6.8194, -9.9615, 6.833], [-6.8098, -11.4287, 4.881], [-6.8232, -9.961, 10.7267], [-6.8077, -11.4303, 8.7782], [-4.5333, -4.6153, 6.8188], [-4.5466, -6.0715, 4.863], [-4.5374, -4.6208, 10.7328], [-4.5376, -6.0748, 8.7721], [-4.6055, -15.3072, 6.8078], [-4.5476, -16.785, 4.8889], [-4.5674, -15.3431, 10.7484], [-4.5676, -16.7443, 8.7563], [-2.2717, -9.9852, 2.9153], [-2.2718, -11.5002, 0.9961], [-2.2718, -9.8913, 6.806], [-2.2717, -11.4065, 4.8868], [-2.2718, -9.903, 10.7482], [-2.2718, -11.3103, 8.7762], [0.0039, -4.6064, 2.913], [0.0616, -6.0841, 0.9938], [-9.0975, -15.3111, 6.8187], [0.0029, -6.0716, 4.8629], [-9.093, -15.3166, 10.7329], [-9.0933, -16.7707, 8.7721], [-6.8098, -9.9627, 2.921], [-6.8193, -11.4299, 0.9689], [0.0029, -15.3197, 2.9392], [-0.0102, -16.776, 0.9834], [-9.0256, -4.6115, 6.8081], [0.0038, -16.785, 4.889], [-9.0635, -4.6471, 10.7484], [-9.0635, -6.0486, 8.7563], [2.2663, -9.9626, 2.921], [2.2759, -11.4298, 0.9689], [2.2758, -9.9616, 6.833], [2.2663, -11.4288, 4.881], [-15.8949, -9.9611, 10.7267], [-6.8231, -0.7346, 8.7782], [-4.5466, -15.3197, 2.9391], [-4.5334, -16.7759, 0.9833], [-4.5474, -4.6063, 2.9131], [-4.6055, -6.0844, 0.9942], [-2.2718, -20.6706, 2.9188], [6.8155, -11.4397, 0.9569], [-11.3591, -9.9516, 6.8451], [-11.3591, -11.4164, 4.8832], [-11.3595, -5.348, 9.7523], [-11.359, -14.5702, 8.772], [-6.8156, -6.836, 6.8266], [-6.8231, -14.5531, 4.8785], [-6.8023, -6.8323, 10.7279], [-6.8287, -14.5589, 8.7768], [-4.5459, -1.4776, 6.8255], [-4.5495, -9.2101, 4.8692], [-13.6405, -12.19, 10.7283], [-4.5532, -9.2014, 8.7766], [-4.4884, -12.1969, 6.8706], [-4.5354, -19.9041, 4.8907], [-4.4899, -12.208, 10.6816], [-13.5771, -9.1835, 8.8234], [-2.2718, -6.8232, 2.8817], [-2.2717, -14.5799, 0.9901], [-2.2718, -6.8114, 6.8119], [-2.2718, -14.5681, 4.9205], [-11.359, -17.5168, 10.733], [-9.0955, -12.183, 2.9113], [-0.0552, -9.1946, 0.9314], [-9.085, -12.1732, 6.8255], [0.0059, -9.2101, 4.8692], [-9.0775, -12.19, 10.7284], [0.0096, -9.2015, 8.7766], [-6.8231, -6.8383, 2.9235], [2.2717, -3.8597, 0.9752], [0.006, -12.1813, 2.9328], [0.0023, -19.9138, 0.9765], [-0.0552, -12.1969, 6.8707], [-9.0955, -9.2084, 4.8906], [-9.1409, -1.5123, 10.6817], [-9.1411, -9.1833, 8.8234], [2.2794, -6.8382, 2.9234], [2.2722, -14.5554, 0.9754], [-6.8153, -17.5318, 6.8265], [-6.8078, -3.8574, 4.8786], [-6.8287, -17.5283, 10.7281], [-6.8024, -3.8634, 8.777], [-4.5495, -12.1814, 2.9329], [4.5414, -9.2181, 0.9765], [4.5518, -12.183, 2.9113], [-4.4884, -9.1947, 0.9315], [-2.2718, -17.5256, 2.9536], [-2.2719, -4.0177, 0.826], [-2.272, -17.3738, 6.9756], [-2.2718, -3.8657, 4.8485]]}}}}, "for reference, copper's vacancy, calculated alike": {"migration barrier, eV": {"r²SCAN": 0.81, "PBEsol": 0.82, "RPBE": 0.69}, "activation energy, with its formation, eV": {"r²SCAN": 1.96, "PBEsol": 2.07, "RPBE": 1.68}}, "doubts": ["Some of these results are doubtful; see the notes after them."], "notes_on_the_results": {"doubts": ["The potential's search left paths untried or unsettled that might be lower.", "The search found other magnetic states, lower by up to 0.08 eV in r²SCAN. Their energies are used, but their structures weren't relaxed again. r²SCAN tends to overstate metals' magnetism.", "Among the single defects, which set the chemical potentials: The search found other magnetic states, lower by up to 0.09 eV in r²SCAN. Their energies are used, but their structures weren't relaxed again. r²SCAN tends to overstate metals' magnetism."]}, "run_times": ["r²SCAN relaxation of the crystal, and its stresses in each functional, in our DFT code (4 atoms): 93 s on 16 vCPUs (AMD EPYC).", "r²SCAN relaxation in our DFT code (96 atoms): 14 s on 16 vCPUs (Intel Xeon).", "r²SCAN single point, with a search for lower electronic states, in our DFT code (96 atoms): 173 s on 16 vCPUs (AMD EPYC).", "PBEsol single point, with a search for lower electronic states, in our DFT code (96 atoms): 114 s on 16 vCPUs (AMD EPYC).", "RPBE single point, with a search for lower electronic states, in our DFT code (96 atoms): 136 s on 16 vCPUs (AMD EPYC).", "r²SCAN vibrations in our DFT code, 5 runs (95 to 96 atoms): 13 to 388 s each on one H200.", "search for forms and paths on a learned potential (95 atoms): 4,757 s on 16 vCPUs (AMD EPYC).", "r²SCAN single points on proposed structures in our DFT code, 8 runs (95 atoms): 64 to 244 s each on 16 vCPUs (AMD EPYC, Intel Xeon).", "r²SCAN relaxation in our DFT code, 14 runs (95 atoms): 7 to 18 s each on one H200.", "r²SCAN climbing-image elastic band in our DFT code, 15 runs (95 atoms): 15 to 26 s each on one H200.", "r²SCAN single point, with a search for lower electronic states, in our DFT code, 20 runs (95 atoms): 12 to 31 s each on one H200.", "PBEsol single point, with a search for lower electronic states, in our DFT code, 20 runs (95 atoms): 9 to 16 s each on one H200.", "RPBE single point, with a search for lower electronic states, in our DFT code, 20 runs (95 atoms): 11 to 17 s each on one H200."]}